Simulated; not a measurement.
{"formula": "Sr2Bi2O7", "space_group": "Imma", "property": "surface energy and band edges", "of": {"face": "(1 1 0)", "terminations": ["half a plane of O, with O at 0.51 Å and O at 1.01 Å beneath it as cut", "half a plane of O, with 2 O at 0.48 Å beneath it as cut"]}, "method": {"name": "r²SCAN on a slab", "program": "dft"}, "notes": ["The cut leaves half of one plane on each side, and a face that ends in a whole plane can have very different values.", "The cut breaks 11.4 Sr–O (2.58 to 2.94 Å) and 5.7 Bi–O (2.09 to 2.14 Å) bonds per nm², for the two new faces together.", "The slab's two sides differ, so its energy and stress are their means, and any pair of numbers is in the order of the terminations.", "The slab is bare and stoichiometric. A learned potential (PET-OMat) chose its cut.", "The values leave out spin–orbit coupling."], "caution": "Some of these results are doubtful; see the notes after them.", "values": {"mean_surface_energy_J_per_m2": null, "ionisation_energy_eV": null, "electron_affinity_eV": null}, "structure": {"cell": {"a": 7.814, "b": 10.811, "c": 7.892}, "sites": [["Sr", "4a", 0, 0, 0], ["Sr", "4c", 0.25, 0.25, 0.25], ["Bi", "4b", 0, 0, 0.5], ["Bi", "4d", 0.25, 0.25, 0.75], ["O", "4e", 0, 0.25, 0.8526], ["O", "8h", 0, 0.0949, 0.2747], ["O", "16j", 0.2115, 0.1185, 0.5599]], "relaxed_in": "r²SCAN", "starting_structure": "a guess, made by putting other elements into another crystal's structure, and relaxing or resizing it with learned potentials", "slab": {"atoms": 132, "thickness_A": 19.0, "surface_cell": {"a": 7.75, "b": 13.59, "gamma": 88.8}}}, "ground_state": {"method": "r²SCAN", "program": "dft", "energy_above_hull_meV_per_atom": 0, "magnetic_order": "none"}, "notes_on_the_results": {"notes": ["As cut, the slab seems to have an electric field inside, from a polar cut or from charge that passes between its sides, and it wasn't relaxed. Another termination of this face needn't have one. Such a field tilts a slab's levels, and makes its energy depend on its thickness. So its figures are unreliable, and none is given as a value.", "The remaining notes are on the crystal's structure and ground state.", "At its size, the gap in r²SCAN is typically 20 to 40% too narrow, by our tests, and can be under half the real one."], "on_the_method": {"known_error": "None applies, since it gives no value."}}, "run_times": {"this_property": ["The learned potential PET-OMat, first guess at the structure, which DFT may not use (22 atoms): 14 s on 4 vCPUs (AMD EPYC).", "The learned potential PET-OMat, screening and relaxations of candidate slabs, 5 runs (at most 128 atoms): from 2.1 min (1 face) to 8.6 min (12 faces) on 16 vCPUs, summing to 19 min.", "r²SCAN single point, 27 runs: from 28 s (44 atoms, 56 k-points) to 13 min (132 atoms, 35 k-points, cell with vacuum) on 16 vCPUs (AMD EPYC), summing to 85 min.", "r²SCAN single point, 4 runs (22 atoms): from 28 s (96 k-points) to 52 s (112 k-points) on 4 vCPUs (AMD EPYC), summing to 2.4 min.", "r²SCAN relaxation in a fixed cell, 3 runs (cell with vacuum): from 79 s (66 atoms, 9 k-points, 8 steps) to 5.9 min (110 atoms, 20 k-points, 6 steps) on 16 vCPUs (AMD EPYC), summing to 9.7 min.", "r²SCAN single point with band energies (110 atoms, 35 k-points, bands at 14 k-points, cell with vacuum): 9.9 min on 16 vCPUs (AMD EPYC).", "r²SCAN single point with band energies, 2 runs (22 atoms, bands at 1 k-point): 16 s (48 k-points) and 18 s (4×4×4 k-mesh) on 4 vCPUs (AMD EPYC).", "HSE06 single point with band energies (22 atoms, 48 k-points, bands at 3 k-points): 45 s on 16 vCPUs (AMD EPYC).", "HSE06 single point (66 atoms, 6 k-points, cell with vacuum): 2.6 h on 16 vCPUs (AMD EPYC).", "Together these used 75 vCPU-hours.", "These runs were for 8 cuts of its faces together."]}}